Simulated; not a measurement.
{"formula": "LuTeAt", "space_group": "Pmmn", "property": "orbital make-up of the electronic states", "method": {"name": "r²SCAN+rVV10, with Löwdin's projections of the states", "program": "our DFT code", "known_error": "In our tests on 61 crystals, our DFT code and VASP agreed within 0.05 eV on a centre and 1 point on a share nine times in ten, but another choice of orbitals often changes a share by 10 to 60% of itself, and typically moves a centre by 0.1 eV, or by 0.3 for an early metal's d and 0.7 for a metal's p."}, "notes": ["Our DFT code projects the states on free atoms' orbitals, made orthogonal by Löwdin's method, and our own script averages over energy, so counts and shares are approximate.", "A shell's centre is the mean energy of the middle 80% of its filled states, over all its element's atoms, and its marks are the means around their 10% and 90% points. Its count includes its share of the bonds, so a formally empty shell has one too.", "Energies are from the valence-band top, and states are counted down to −12 eV, or −17 for Lu 5d, Te 5s, Te 5p and At 6p. A shell may have gaps between its marks, so its centre is a mean and needn't be a level. Weight in a distant band can pull a mark far out, and the centre too.", "The shares of the highest filled and the lowest empty state are means over any states that are degenerate with them. Those within 0.3 eV can differ, since a flatter band nearby can outweigh that state.", "The rest of the states lies in shells that aren't named, such as most elements' outer s, or in no orbital, as between the atoms. Most metals' empty p shells aren't projected on, so their neighbours' counts and shares take in part of that weight.", "The d shell of Lu is wide enough to take in part of the neighbours' states, so its weight in the filled states can be too high.", "r²SCAN puts Lu's filled 4f levels too high, so their centre is too shallow.", "These states are calculated without spin–orbit coupling, which would split At 6p, Lu 4f and Te 5p.", "The remaining notes are on the crystal's structure and ground state.", "Nearly all the compounds of At from which the hull is built are copies of like elements' compounds, so a missing competing phase is likelier than usual.", "Spin–orbit coupling, left out unless a result names it, is strong in At. In our r²SCAN tests it raised four astatides' formation energies by 0.2 eV per At atom, lowered KAtF₄'s by as much, and narrowed the astatides' gaps by up to 0.9 eV.", "The gap in r²SCAN+rVV10 is typically 20 to 30% too narrow, by our tests.", "With spin–orbit coupling a gap in r²SCAN+rVV10 is usually too narrow, so it needn't be nearer the real one than the gap without."], "structure": {"origin_choice": 2, "cell": {"a": 4.268, "b": 5.993, "c": 8.808}, "sites": [["Lu", "2a", 0.25, 0.25, 0.1267], ["Te", "2b", 0.25, 0.75, 0.1146], ["At", "2b", 0.25, 0.75, 0.6229]], "relaxed_in": "r²SCAN+rVV10", "starting_structure": "a guess, made by putting other elements into a structure that a learned potential had relaxed, and scaling its cell"}, "values": {"filled_shells": {"Lu 5d": {"electrons_per_atom": 1.9, "centre_eV": null, "lower_mark_eV": null, "upper_mark_eV": -1.2}, "Lu 4f": {"electrons_per_atom": 14.0, "centre_eV": -5.11, "lower_mark_eV": -5.1, "upper_mark_eV": -5.1}, "Te 5s": {"electrons_per_atom": 1.7, "centre_eV": -10.59, "lower_mark_eV": -11.0, "upper_mark_eV": -9.3}, "Te 5p": {"electrons_per_atom": 4.6, "centre_eV": -2.11, "lower_mark_eV": -3.8, "upper_mark_eV": -0.8}, "At 6p": {"electrons_per_atom": 5.2, "centre_eV": -2.09, "lower_mark_eV": -3.4, "upper_mark_eV": -0.9}}, "shares_within_0.3_eV_of_the_valence_band_top_percent": {"Te 5p": 59, "At 6p": 32, "Lu 5d": 6, "Lu 4f": 1, "the rest": 1}, "shares_within_0.3_eV_of_the_conduction_band_bottom_percent": {"Lu 5d": 81, "Te 5p": 6, "At 6p": 6, "the rest": 7}, "shares_of_the_highest_filled_state_percent": {"Te 5p": 65, "At 6p": 31, "Lu 5d": 3, "Lu 4f": 1, "the rest": 1}, "shares_of_the_lowest_empty_state_percent": {"Lu 5d": 84, "Te 5p": 8, "At 6p": 4, "the rest": 4}}, "ground_state": {"method": "r²SCAN+rVV10", "program": "our DFT code", "energy_above_hull_meV_per_atom": 2, "magnetic_order": "none"}, "notes_on_the_results": {"notes": ["Part of Lu 5d lies far down, among the s bands, which pull its lower mark down to −10.5 eV, and can pull its centre too, which comes out at −3.02 eV, so neither is given as a value."]}, "run_times": {"this_property": ["Our DFT code, r²SCAN+rVV10 single point with density of states (6 atoms, 90 k-points, 910-point k-mesh for the density of states): 28 s on 16 vCPUs (Intel Xeon)."]}}